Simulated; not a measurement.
{"series": "Diffusion of Ir along grain boundaries of Cu (fcc)", "what_changes": "the boundary", "about": "These values are gathered from the members' own records, and the series may have further members that aren't given here. A pair of members is compared in the methods that have both. The methods disagree on it if two put it in opposite orders, each by more than any stated margin, and it's otherwise too close to tell if one is within that margin. Signs are counted likewise. A percentage is null where the mean size is within the margin. Agreement between methods doesn't show that they're right.", "quantities": [{"quantity": "activation energy in the easiest direction, in eV", "methods_and_checks": ["r²SCAN forms and saddles in the DFT code, from a learned potential's search, with the other methods as single points on those structures, scaled to their own lattices. They're at 0 K, with one defect in a small periodic cell. Each activation energy counts from the lowest state in its own cell, so a boundary that binds the mover can have a higher one than the crystal and still carry more. H, B, C, N and O were made to travel only as interstitials. This sort missed its lab check, of activation energies in metals. Differences between guests in one metal were off by 0.41 eV, or 148% of their measured size. Differences between metals' self-diffusion were off by 0.50 eV, or 54% of their measured size. Most guests' measurements are of the triple product, which includes segregation, and were compared with the route's top over the guest in the perfect crystal. The median of three of our higher-energy boundaries stood for a polycrystal. Each was taken in its easiest direction, though a real polycrystal needs the harder ones too."], "members": [{"member": "Σ3 (111)[1-10] symmetric tilt boundary", "r²SCAN": 2.56, "PBEsol": 2.64, "RPBE": 2.29}, {"member": "Σ11 (113)[1-10] symmetric tilt boundary", "r²SCAN": 1.72, "PBEsol": 1.81, "RPBE": 1.53}, {"member": "Σ3 (112)[1-10] symmetric tilt boundary", "r²SCAN": 1.47, "PBEsol": 1.56, "RPBE": 1.29}, {"member": "Σ5 (310)[001] symmetric tilt boundary", "r²SCAN": 1.3, "PBEsol": 1.33, "RPBE": 0.98}, {"member": "Σ5 (210)[001] symmetric tilt boundary", "note": "For Ir in place of Cu, with one Cu vacancy, at the boundary: its highest hop along [001] moves 7 atoms at once, by 7.8 Å in all, in a cell only 8.8 Å wide, so its barrier may depend on that width.", "r²SCAN": 1.16, "PBEsol": 1.15, "RPBE": 0.91}], "agreement": {"margin": 0.05, "all methods": {"on_each_member's_sign": {"agree": 5, "disagree": 0}, "on_each_pair's_order": {"agree": 10, "disagree": 0}}, "PBEsol against r²SCAN": {"on_each_member's_sign": {"agree": 5, "disagree": 0}, "on_each_pair's_order": {"agree": 10, "disagree": 0}, "mean_difference": 0.056, "mean_absolute_difference_as_percent_of_the_mean_size": 3.7, "mean_absolute_difference_in_changes_between_members_as_percent_of_their_mean_size": 8.1}, "RPBE against r²SCAN": {"on_each_member's_sign": {"agree": 5, "disagree": 0}, "on_each_pair's_order": {"agree": 10, "disagree": 0}, "mean_difference": -0.242, "mean_absolute_difference_as_percent_of_the_mean_size": 14.7, "mean_absolute_difference_in_changes_between_members_as_percent_of_their_mean_size": 11.2}}}, {"quantity": "segregation energy of the lowest state, in eV (negative where it's bound)", "methods_and_checks": ["r²SCAN forms and saddles in the DFT code, from a learned potential's search, with the other methods as single points on those structures, scaled to their own lattices. They're at 0 K, with one defect in a small periodic cell. Each activation energy counts from the lowest state in its own cell, so a boundary that binds the mover can have a higher one than the crystal and still carry more. H, B, C, N and O were made to travel only as interstitials. This sort missed its lab check, of activation energies in metals. Differences between guests in one metal were off by 0.41 eV, or 148% of their measured size. Differences between metals' self-diffusion were off by 0.50 eV, or 54% of their measured size. Most guests' measurements are of the triple product, which includes segregation, and were compared with the route's top over the guest in the perfect crystal. The median of three of our higher-energy boundaries stood for a polycrystal. Each was taken in its easiest direction, though a real polycrystal needs the harder ones too."], "members": [{"member": "Σ3 (111)[1-10] symmetric tilt boundary", "r²SCAN": 0.02, "PBEsol": 0.03, "RPBE": 0.02}, {"member": "Σ11 (113)[1-10] symmetric tilt boundary", "r²SCAN": -0.04, "PBEsol": -0.04, "RPBE": 0.01}, {"member": "Σ3 (112)[1-10] symmetric tilt boundary", "r²SCAN": -0.08, "PBEsol": -0.09, "RPBE": -0.03}, {"member": "Σ5 (310)[001] symmetric tilt boundary", "r²SCAN": -0.17, "PBEsol": -0.18, "RPBE": 0.01}, {"member": "Σ5 (210)[001] symmetric tilt boundary", "note": "For Ir in place of Cu, with one Cu vacancy, at the boundary: its highest hop along [001] moves 7 atoms at once, by 7.8 Å in all, in a cell only 8.8 Å wide, so its barrier may depend on that width.", "r²SCAN": -0.15, "PBEsol": -0.14, "RPBE": -0.01}], "agreement": {"margin": 0.05, "all methods": {"on_each_member's_sign": {"agree": 0, "disagree": 0, "too_close_to_tell": 5}, "on_each_pair's_order": {"agree": 0, "disagree": 0, "too_close_to_tell": 10}}, "PBEsol against r²SCAN": {"on_each_member's_sign": {"agree": 3, "disagree": 0, "too_close_to_tell": 2}, "on_each_pair's_order": {"agree": 7, "disagree": 0, "too_close_to_tell": 3}, "mean_difference": 0.0, "mean_absolute_difference_as_percent_of_the_mean_size": 8.7, "mean_absolute_difference_in_changes_between_members_as_percent_of_their_mean_size": 12.2}, "RPBE against r²SCAN": {"on_each_member's_sign": {"agree": 0, "disagree": 0, "too_close_to_tell": 5}, "on_each_pair's_order": {"agree": 0, "disagree": 0, "too_close_to_tell": 10}, "mean_difference": 0.084, "mean_absolute_difference_as_percent_of_the_mean_size": 91.3, "mean_absolute_difference_in_changes_between_members_as_percent_of_their_mean_size": 91.8}}}, {"quantity": "activation energy in the easiest direction less the perfect crystal's, in eV", "methods_and_checks": ["r²SCAN forms and saddles in the DFT code, from a learned potential's search, with the other methods as single points on those structures, scaled to their own lattices. They're at 0 K, with one defect in a small periodic cell. Each activation energy counts from the lowest state in its own cell, so a boundary that binds the mover can have a higher one than the crystal and still carry more. H, B, C, N and O were made to travel only as interstitials. This sort missed its lab check, of activation energies in metals. Differences between guests in one metal were off by 0.41 eV, or 148% of their measured size. Differences between metals' self-diffusion were off by 0.50 eV, or 54% of their measured size. Most guests' measurements are of the triple product, which includes segregation, and were compared with the route's top over the guest in the perfect crystal. The median of three of our higher-energy boundaries stood for a polycrystal. Each was taken in its easiest direction, though a real polycrystal needs the harder ones too."], "members": [{"member": "Σ3 (111)[1-10] symmetric tilt boundary", "r²SCAN": -0.08, "PBEsol": -0.08, "RPBE": -0.06}, {"member": "Σ11 (113)[1-10] symmetric tilt boundary", "r²SCAN": -0.91, "PBEsol": -0.91, "RPBE": -0.83}, {"member": "Σ3 (112)[1-10] symmetric tilt boundary", "r²SCAN": -1.17, "PBEsol": -1.17, "RPBE": -1.06}, {"member": "Σ5 (310)[001] symmetric tilt boundary", "r²SCAN": -1.33, "PBEsol": -1.4, "RPBE": -1.38}, {"member": "Σ5 (210)[001] symmetric tilt boundary", "note": "For Ir in place of Cu, with one Cu vacancy, at the boundary: its highest hop along [001] moves 7 atoms at once, by 7.8 Å in all, in a cell only 8.8 Å wide, so its barrier may depend on that width.", "r²SCAN": -1.48, "PBEsol": -1.58, "RPBE": -1.44}], "agreement": {"margin": 0.05, "all methods": {"on_each_member's_sign": {"agree": 5, "disagree": 0}, "on_each_pair's_order": {"agree": 10, "disagree": 0}}, "PBEsol against r²SCAN": {"on_each_member's_sign": {"agree": 5, "disagree": 0}, "on_each_pair's_order": {"agree": 10, "disagree": 0}, "mean_difference": -0.034, "mean_absolute_difference_as_percent_of_the_mean_size": 3.4, "mean_absolute_difference_in_changes_between_members_as_percent_of_their_mean_size": 8.4}, "RPBE against r²SCAN": {"on_each_member's_sign": {"agree": 5, "disagree": 0}, "on_each_pair's_order": {"agree": 10, "disagree": 0}, "mean_difference": 0.04, "mean_absolute_difference_as_percent_of_the_mean_size": 6.0, "mean_absolute_difference_in_changes_between_members_as_percent_of_their_mean_size": 11.8}}}, {"quantity": "activation energy of that mover's dilute flux in the easiest direction less the perfect crystal's, in eV (with the segregation energy counted)", "methods_and_checks": ["r²SCAN forms and saddles in the DFT code, from a learned potential's search, with the other methods as single points on those structures, scaled to their own lattices. They're at 0 K, with one defect in a small periodic cell. Each activation energy counts from the lowest state in its own cell, so a boundary that binds the mover can have a higher one than the crystal and still carry more. H, B, C, N and O were made to travel only as interstitials. This sort missed its lab check, of activation energies in metals. Differences between guests in one metal were off by 0.41 eV, or 148% of their measured size. Differences between metals' self-diffusion were off by 0.50 eV, or 54% of their measured size. Most guests' measurements are of the triple product, which includes segregation, and were compared with the route's top over the guest in the perfect crystal. The median of three of our higher-energy boundaries stood for a polycrystal. Each was taken in its easiest direction, though a real polycrystal needs the harder ones too."], "members": [{"member": "Σ3 (111)[1-10] symmetric tilt boundary", "r²SCAN": -0.06, "PBEsol": -0.06, "RPBE": -0.05}, {"member": "Σ11 (113)[1-10] symmetric tilt boundary", "r²SCAN": -0.96, "PBEsol": -0.95, "RPBE": -0.82}, {"member": "Σ3 (112)[1-10] symmetric tilt boundary", "r²SCAN": -1.25, "PBEsol": -1.26, "RPBE": -1.09}, {"member": "Σ5 (310)[001] symmetric tilt boundary", "r²SCAN": -1.5, "PBEsol": -1.58, "RPBE": -1.37}, {"member": "Σ5 (210)[001] symmetric tilt boundary", "note": "For Ir in place of Cu, with one Cu vacancy, at the boundary: its highest hop along [001] moves 7 atoms at once, by 7.8 Å in all, in a cell only 8.8 Å wide, so its barrier may depend on that width.", "r²SCAN": -1.62, "PBEsol": -1.72, "RPBE": -1.45}], "agreement": {"margin": 0.05, "all methods": {"on_each_member's_sign": {"agree": 4, "disagree": 0, "too_close_to_tell": 1}, "on_each_pair's_order": {"agree": 10, "disagree": 0}}, "PBEsol against r²SCAN": {"on_each_member's_sign": {"agree": 5, "disagree": 0}, "on_each_pair's_order": {"agree": 10, "disagree": 0}, "mean_difference": -0.036, "mean_absolute_difference_as_percent_of_the_mean_size": 3.7, "mean_absolute_difference_in_changes_between_members_as_percent_of_their_mean_size": 8.2}, "RPBE against r²SCAN": {"on_each_member's_sign": {"agree": 4, "disagree": 0, "too_close_to_tell": 1}, "on_each_pair's_order": {"agree": 10, "disagree": 0}, "mean_difference": 0.122, "mean_absolute_difference_as_percent_of_the_mean_size": 11.3, "mean_absolute_difference_in_changes_between_members_as_percent_of_their_mean_size": 9.6}}}]}